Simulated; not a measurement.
{"series": "Adsorption of the compounds MCp2 on fluorinated bixbyite Y₂O₃(111), with 3.1 bridging F per nm²", "what_changes": "the central atom M", "about": "These values are gathered from the members' own records, and the series may have further members that aren't given here. A pair of members is compared in the methods that have both. The methods disagree on it if two put it in opposite orders, each by more than any stated margin, and it's otherwise too close to tell if one is within that margin. Signs are counted likewise. A percentage is null where the mean size is within the margin. Agreement between methods doesn't show that they're right.", "quantities": [{"quantity": "adsorption energy, in eV", "methods_and_checks": ["Plane-wave PAW DFT, with one adsorbate in a periodic slab's cell. A learned potential proposed the poses, r²SCAN+rVV10 relaxed the best, and the other functionals took its lowest structure, which they relaxed again on metals and left as it was elsewhere, so another form may be lower in them. Each value is for the lowest structure found in which the adsorbate stays whole, counted from the clean slab and the free adsorbate, and is negative for binding. A member that reacted in every start, or in effect in its lowest structure, is missing. Reactions weren't searched for and no barrier was calculated, so a member with no remark on a lower product may be only metastable too. Members can also differ in their cell, as each one's coverage shows, and unlike surfaces in their slab's thickness and in how fully they're ended."], "members": [{"member": "MgCp2", "note": "0.5 per nm²; Mg bonded to the surface's O at 2.05 Å, with 7 Mg–C bonds much stretched; its class is unchecked against measurements; its own record has a doubt", "r²SCAN+rVV10": -2.05, "rev-vdW-DF2": -1.7, "RPBE-D3": -1.56, "HSE06-D3": -2.26, "ωB97M-V": -2.14}, {"member": "CoCp2", "note": "0.5 per nm²; C bonded to the surface's Y at 2.96 Å; its class is unchecked against measurements", "r²SCAN+rVV10": -1.26, "rev-vdW-DF2": -1.08, "RPBE-D3": -1.13, "HSE06-D3": -1.41, "ωB97M-V": -1.29}, {"member": "RuCp2", "note": "0.5 per nm²; C bonded to the surface's Y at 3.02 Å; its class is unchecked against measurements", "r²SCAN+rVV10": -1.17, "rev-vdW-DF2": -0.99, "RPBE-D3": -1.06, "HSE06-D3": -1.36, "ωB97M-V": -1.21}], "agreement": {"margin": 0.05, "all methods": {"on_each_member's_sign": {"agree": 3, "disagree": 0}, "on_each_pair's_order": {"agree": 2, "disagree": 0, "too_close_to_tell": 1}}, "rev-vdW-DF2 against r²SCAN+rVV10": {"on_each_member's_sign": {"agree": 3, "disagree": 0}, "on_each_pair's_order": {"agree": 3, "disagree": 0}, "mean_difference": 0.237, "mean_absolute_difference_as_percent_of_the_mean_size": 15.8, "mean_absolute_difference_in_changes_between_members_as_percent_of_their_mean_size": 19.3}, "RPBE-D3 against r²SCAN+rVV10": {"on_each_member's_sign": {"agree": 3, "disagree": 0}, "on_each_pair's_order": {"agree": 3, "disagree": 0}, "mean_difference": 0.243, "mean_absolute_difference_as_percent_of_the_mean_size": 16.3, "mean_absolute_difference_in_changes_between_members_as_percent_of_their_mean_size": 43.2}, "HSE06-D3 against r²SCAN+rVV10": {"on_each_member's_sign": {"agree": 3, "disagree": 0}, "on_each_pair's_order": {"agree": 2, "disagree": 0, "too_close_to_tell": 1}, "mean_difference": -0.183, "mean_absolute_difference_as_percent_of_the_mean_size": 12.3, "mean_absolute_difference_in_changes_between_members_as_percent_of_their_mean_size": 6.8}, "ωB97M-V against r²SCAN+rVV10": {"on_each_member's_sign": {"agree": 3, "disagree": 0}, "on_each_pair's_order": {"agree": 3, "disagree": 0}, "mean_difference": -0.0533, "mean_absolute_difference_as_percent_of_the_mean_size": 3.6, "mean_absolute_difference_in_changes_between_members_as_percent_of_their_mean_size": 6.8}}}]}